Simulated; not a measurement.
{"property": "cleavage with guests", "host": "TiN", "host_structure": "rock-salt", "plane": "(1 0 0)", "guest": "Ni on Ti sites", "coverage": "2.79 per nm², which is 1 in 4 of the plane's own cells", "series": ["The cleavage of rock-salt TiN on (1 0 0), with guests on Ti sites, 1 in 4 cells", "The cleavage of rock-salt TiN on (1 0 0), with Ni on Ti sites"], "definition": "The guests lie in an ordered sheet at the cut. The work of separation is the energy to part the crystal at a cut, per unit area, and so is the sum of the two new faces' energies. The rigid one moves the two sides apart with no atom relaxed, and the traction is its slope with the opening. The relaxed work's change for each guest is the guest's energy on the new face less that in the crystal, which is the segregation energy in Rice and Wang's theory of embrittlement. A negative one weakens the crystal. The number of guests is fixed, as in a fast fracture, and every cell is neutral. The relaxed work takes them from their lowest form in the crystal to their lowest on a face, and the rigid one parts the crystal as it has relaxed around them. The rigid values are those of one cut. The cut one layer further along, or one that leaves the guests on the other half, can be weaker. Other defects of the same atoms in the crystal, such as an interstitial guest beside a vacancy, weren't searched, and may be lower. The z axis is the plane's normal, so a slab's upper face is (1 0 0).", "method": "r²SCAN in VASP 6.6.1 (a patched build), on 48 sites that are 12.7 Å thick, in a cell of 5.98 × 5.98 Å, with about 12.5 Å of vacuum once they're apart. The learned potential PET-MAD ranked the plane's cuts, of which r²SCAN's lowest was taken, and searched the clean faces for a reconstruction in this cell. It then relaxed the guest from the faces' outermost Ti sites, and from each sort of Ti site in the crystal, in 23 relaxations. r²SCAN relaxed the lowest forms, and every value and structure here is DFT's. In the crystal the plane's lattice and the cell's lean were held, and its height relaxed on the coarser mesh, so the traction at no opening isn't quite zero. The guest started from 5 μB, which VASP spreads over all its valence electrons, so that its d shell gets under half. In the guest's relaxations, the host's own atoms were given moments only on a face whose clean form has some. Proposed forms in which a layer peels off were left out, since in a metastable crystal they begin another phase. So were clean faces on which the search's heat or hard shakes had put an atom on another element's site, or sunk one metal below another, which takes diffusion. The slab's middle, with 16 of its atoms, was held as in the crystal. The rest was relaxed on 16 k-points, and the energy is on 49 k-points, with Methfessel–Paxton smearing of 0.2 eV and, where its faces differ, a dipole correction. A relaxation had that only if the slab has a gap and its two vacuum levels differ by over 1 eV. The closed cell has the same points in the plane, and its cut was opened by lengthening its third vector, with fewer points along that as it opens, which can move the curve's tail by up to 3% of the work. All values are from plane waves to 600 eV and the PAW datasets Ti_sv_GW, N_GW_new and Ni_sv_GW. Stresses were corrected for the basis's Pulay stress. Moments, parallel on each face, were tried on any d elements among the atoms that lose bonds, and then also on any C or N that loses about three or more. A magnetic state is given if it's over 4 meV lower, so where moments are just setting in, a traction can be too high by a few per cent of the peak. PBEsol, RPBE and r²SCAN+rVV10 repeated the key energies, and the traction at r²SCAN's peak, as single points on its structures, strained to their own lattices, but for r²SCAN+rVV10, which is on r²SCAN's. The other functionals had the starting moments of r²SCAN's magnetic states, and tried no others. Bader's charges are from critic2. Neighbours are listed out to 2.58 Å, or to 1.22 times the nearest one's distance if that is more, and gaps are those on the k-mesh. There is no spin–orbit coupling, zero-point motion or temperature.", "known_errors": "Values of this sort haven't been checked against measurements. In a few tests, a finer k-mesh, a thicker slab or single points in a second code, our DFT code, moved a guest's change in the relaxed work by about 0.01 eV, or under 1% of its cell's work. A harder search of 9 random cases moved none by over 0.01 eV. Those forms are included, but a face, or a guest on a site, may have a lower one too. The changes in the rigid work and the traction depend far more on the guest's form, and on how it lies to the cut: with N in AlN, two equally low forms give the first as 0.0 and −1.0 eV. ", "change_in_the_relaxed_work_eV_per_guest": {"r2SCAN": -0.03, "r2SCAN+rVV10": -0.04}, "agreement_on_that_change": "A method is within 0.03 eV of zero, so the sign is unsure. The methods span 0.54 eV, or 186% of their mean size.", "change_in_the_relaxed_work_percent": {"r2SCAN": -0.5, "PBEsol": -8.6, "RPBE": -11.1, "r2SCAN+rVV10": -0.5}, "change_in_the_rigid_work_eV_per_guest": {"r2SCAN": -0.47, "PBEsol": -0.76, "RPBE": -0.69, "r2SCAN+rVV10": -0.46}, "change_in_the_peak_traction_percent": {"r2SCAN": -6.0, "PBEsol": -10.3, "RPBE": -11.3, "r2SCAN+rVV10": -5.7}, "agreement_on_the_traction's_change": "The methods agree on the sign. They span 5.6 percentage points, or 67% of their mean size.", "relaxed_work_of_separation_J_per_m2": {"with_guests": {"r2SCAN": 2.94, "PBEsol": 2.72, "RPBE": 1.817, "r2SCAN+rVV10": 3.56}, "clean": {"r2SCAN": 2.96, "PBEsol": 2.98, "RPBE": 2.04, "r2SCAN+rVV10": 3.58}}, "peak_traction_GPa": {"with_guests": {"r2SCAN": 30.1, "PBEsol": 30.1, "RPBE": 23.9, "r2SCAN+rVV10": 32.0}, "clean": {"r2SCAN": 32.0, "PBEsol": 33.5, "RPBE": 26.9, "r2SCAN+rVV10": 34.0}}, "cut": {"bonds_broken_in_the_cell": "8 Ti–N of 2.12 Å", "outermost_atoms": "4 Ti + 4 N on both faces", "gap_between_its_atomic_planes_ang": 2.12}, "perfect_crystal_r2SCAN": {"space_group": "Fm-3m (225)", "conventional_cell_to_which_the_indices_refer": {"a_ang": 4.231}, "atoms": [{"element": "Ti", "neighbours_ang": "6 N at 2.116", "bader_charge_e": 1.83}, {"element": "N", "neighbours_ang": "6 Ti at 2.116", "bader_charge_e": -1.83}]}, "guest_in_the_crystal_r2SCAN": {"distance_from_the_cut's_middle_ang": 1.06, "neighbours_ang": "6 N at 2.127", "bader_charge_e": 1.08, "moment_muB": 1.5, "expansion_along_the_normal_on_the_coarser_mesh_ang": 0.02, "that_on_the_finer_mesh_estimated_from_its_remaining_stress_ang": -0.01, "starts_on_the_coarser_mesh": [{"start": "one of the search's, from 5 μB on the guest", "ended": "as the one given"}, {"start": "one of the search's, from 5 μB on the guest", "energy_eV": 0.22, "distance_from_the_cut's_middle_ang": 1.39, "neighbours_ang": "2 N at 1.909, 1 N at 1.942, 2 Ti at 2.531, 1 Ti at 2.556, 1 N at 2.581"}], "structure": {"cell_ang": [[5.984, 0.0, 0.0], [0.0, 5.984, 0.0], [0.0, 0.0, 12.711]], "atoms_ang": ["Ti 2.987 2.987 1.051", "N -1.496 1.496 1.052", "Ti 4.488 4.488 3.213", "N -0.002 2.994 3.175", "Ti 5.983 5.983 5.296", "N 1.496 4.488 5.296", "Ti 7.480 7.480 7.444", "N 2.994 5.983 7.418", "Ti 8.971 8.971 9.541", "N 4.488 7.480 9.541", "N 5.990 8.970 11.651", "Ti 2.987 5.990 1.051", "N -1.496 4.488 1.071", "Ti 4.488 7.480 3.169", "N -0.002 5.983 3.175", "Ti 5.983 8.978 5.296", "N 1.496 7.480 5.296", "Ti 7.480 10.472 7.423", "N 2.994 8.978 7.418", "Ti 8.971 11.974 9.541", "N 4.488 10.472 9.521", "Ti 10.472 13.464 11.651", "N 5.990 11.975 11.651", "Ti 5.990 2.987 1.051", "N 1.496 1.496 1.037", "Ti 7.480 4.488 3.169", "N 2.994 2.994 3.175", "Ti 8.978 5.983 5.296", "N 4.488 4.488 5.296", "Ti 10.472 7.480 7.423", "N 5.983 5.983 7.418", "Ti 11.974 8.971 9.541", "N 7.480 7.480 9.555", "Ti 13.464 10.472 11.651", "N 8.970 8.970 11.651", "Ti 5.990 5.990 1.051", "N 1.496 4.488 1.052", "Ti 7.480 7.480 3.148", "N 2.994 5.983 3.175", "Ti 8.978 8.978 5.296", "N 4.488 7.480 5.296", "Ti 10.472 10.472 7.379", "N 5.983 8.978 7.418", "Ti 11.974 11.974 9.541", "N 7.480 10.472 9.541", "Ti 13.464 13.464 11.651", "N 8.970 11.975 11.651", "Ni 10.472 10.472 11.651"]}}, "guest_on_a_face_r2SCAN": {"face": "upper", "height_over_the_host's_outermost_atom_ang": -0.21, "neighbours_ang": "2 N at 1.898, 1 N at 2.066, 1 Ti at 2.527", "bader_charge_e": 0.59, "work_function_eV": {"upper_face": 3.35, "lower_face": 2.76}, "starts_on_the_coarser_mesh": [{"start": "one of the search's, from 5 μB on the guest", "energy_eV": 0.16, "face": "upper", "height_over_the_host's_outermost_atom_ang": -0.03, "neighbours_ang": "1 N at 2.154, 4 N at 2.172"}, {"start": "one of the search's, from 5 μB on the guest", "ended": "as the one given"}], "structure": {"cell_ang": [[5.984, 0.0, 0.0], [0.0, 5.984, 0.0], [0.0, 0.0, 23.1]], "atoms_ang": ["Ti 2.992 2.992 6.366", "N -1.496 1.494 6.193", "Ti 4.488 4.485 8.407", "N -0.001 2.991 8.355", "Ti 5.984 5.984 10.481", "N 1.496 4.488 10.481", "Ti 7.480 7.480 12.597", "N 2.992 5.984 12.597", "Ti 9.011 9.021 14.735", "N 4.488 7.484 14.739", "N 6.046 8.883 16.801", "Ti 2.991 5.983 6.368", "N -1.496 4.487 6.216", "Ti 4.488 7.481 8.354", "N 0.000 5.983 8.355", "Ti 5.984 8.976 10.481", "N 1.496 7.480 10.481", "Ti 7.480 10.472 12.597", "N 2.992 8.976 12.597", "Ti 9.003 11.919 14.724", "N 4.488 10.457 14.655", "Ti 10.472 13.514 16.717", "N 6.074 12.010 16.860", "Ti 5.985 2.992 6.366", "N 1.496 1.494 6.214", "Ti 7.480 4.485 8.350", "N 2.993 2.991 8.355", "Ti 8.976 5.984 10.481", "N 4.488 4.488 10.481", "Ti 10.472 7.480 12.597", "N 5.984 5.984 12.597", "Ti 11.934 9.021 14.735", "N 7.480 7.471 14.721", "Ti 13.465 10.479 16.716", "N 8.915 8.883 16.801", "Ti 5.986 5.983 6.368", "N 1.496 4.488 6.188", "Ti 7.480 7.481 8.408", "N 2.992 5.983 8.355", "Ti 8.976 8.976 10.481", "N 4.488 7.480 10.481", "Ti 10.472 10.472 12.597", "N 5.984 8.976 12.597", "Ti 11.942 11.919 14.724", "N 7.480 10.471 14.737", "Ti 13.465 13.441 16.713", "N 8.887 12.010 16.860", "Ni 10.472 10.988 16.652"]}}, "clean_slab_r2SCAN": {"work_function_eV": 2.76, "largest_move_from_the_crystal's_sites_ang": 0.13}, "rigid_opening_with_guests_r2SCAN": {"columns": ["opening_ang", "energy_J_per_m2", "traction_GPa", "largest_moment_muB"], "rows": ["0 | 0.0 | 0.52 | 1.5", "0.25 | 0.453 | 28.5 | 1.51", "0.37 | 0.808 | 30.1 | 1.49", "0.45 | 1.051 | 30.0 | 1.47", "0.65 | 1.612 | 25.5 | 1.4", "0.9 | 2.169 | 18.1 | 1.31", "1.4 | 2.801 | 7.95 | 1.22", "2.2 | 3.177 | 2.49 | 1.22", "apart | 3.433 | – | 1.18"]}, "rigid_opening_clean_r2SCAN": {"columns": ["opening_ang", "energy_J_per_m2", "traction_GPa"], "rows": ["0 | 0.0 | -0.44", "0.25 | 0.461 | 29.4", "0.38 | 0.867 | 32.0", "0.45 | 1.091 | 31.7", "0.65 | 1.693 | 27.5", "0.9 | 2.293 | 19.7", "1.4 | 2.967 | 8.1", "2.2 | 3.341 | 2.48", "apart | 3.642 | –"]}, "run_times": ["r²SCAN relaxation of the crystal, in VASP (2 atoms): 165 s on 16 vCPUs (AMD EPYC).", "a search of cuts and their faces on the learned potential PET-MAD (12 atoms): 107 s on 16 vCPUs (AMD EPYC).", "r²SCAN relaxation of a slab, in VASP (12 atoms): 545 s on 16 vCPUs (AMD EPYC).", "r²SCAN trial of moments, in VASP (12 atoms): 229 s on 16 vCPUs (AMD EPYC).", "r²SCAN relaxation of a slab, from a shake, in VASP (12 atoms): 554 s on 16 vCPUs (AMD EPYC).", "a search of faces in a wider cell on the learned potential PET-MAD (48 atoms): 321 s on 16 vCPUs (Intel Xeon).", "r²SCAN relaxation of a slab, in VASP, 4 runs (48 atoms): 872 to 10,998 s each on 32 vCPUs (AMD EPYC, Intel Xeon).", "r²SCAN trial of moments, in VASP, 5 runs (48 atoms): 2,913 to 6,170 s each on 32 vCPUs (AMD EPYC, Intel Xeon).", "r²SCAN relaxation of a slab, from a shake, in VASP (48 atoms): 5,704 s on 32 vCPUs (AMD EPYC).", "a search of a guest's sites on the learned potential PET-MAD (48 atoms): 139 s on 16 vCPUs (AMD EPYC).", "r²SCAN single point of the closed cell, in VASP, 3 runs (48 atoms): 550 to 4,076 s each on 32 vCPUs (AMD EPYC, Intel Xeon).", "r²SCAN single point of a slab, in VASP, 5 runs (48 atoms): 1,246 to 7,768 s each on 32 vCPUs (AMD EPYC, Intel Xeon).", "r²SCAN single point of a partly opened cut, in VASP, 17 runs (48 atoms): 1,001 to 25,383 s each on 32 vCPUs (AMD EPYC, Intel Xeon).", "PBEsol relaxation of the crystal, in VASP (2 atoms): 27 s on 16 vCPUs (AMD EPYC).", "PBEsol single point of the closed cell, in VASP, 3 runs (48 atoms): 704 to 4,672 s each on 32 vCPUs (AMD EPYC, Intel Xeon).", "PBEsol single point of a slab, in VASP, 5 runs (48 atoms): 696 to 4,423 s each on 32 vCPUs (AMD EPYC).", "PBEsol single point of a partly opened cut, in VASP, 3 runs (48 atoms): 617 to 11,893 s each on 32 vCPUs (AMD EPYC, Intel Xeon).", "RPBE relaxation of the crystal, in VASP (2 atoms): 20 s on 16 vCPUs (AMD EPYC).", "RPBE single point of the closed cell, in VASP, 2 runs (48 atoms): 833 to 22,087 s each on 32 vCPUs (AMD EPYC).", "RPBE single point of a slab, in VASP, 5 runs (48 atoms): 942 to 4,655 s each on 32 vCPUs (AMD EPYC, Intel Xeon).", "RPBE single point of a partly opened cut, in VASP, 2 runs (48 atoms): 990 to 9,860 s each on 32 vCPUs (AMD EPYC, Intel Xeon).", "r²SCAN+rVV10 single point of the closed cell, in VASP, 2 runs (48 atoms): 923 to 4,975 s each on 32 vCPUs (AMD EPYC).", "r²SCAN+rVV10 single point of a slab, in VASP, 5 runs (48 atoms): 1,050 to 5,741 s each on 32 vCPUs (AMD EPYC, Intel Xeon).", "r²SCAN+rVV10 single point of a partly opened cut, in VASP, 2 runs (48 atoms): 1,867 to 17,760 s each on 32 vCPUs (AMD EPYC).", "r²SCAN relaxation of the crystal with its guest, in VASP, 2 runs (48 atoms): 4,415 to 8,071 s each on 32 vCPUs (AMD EPYC)."]}